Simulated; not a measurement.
{"property": "segregation of a dopant, solute or vacancy to a planar fault", "host": "ZnO", "host_structure": "wurtzite", "fault": "I1 stacking fault on (0 0 0 1)", "guest": "Cd on a site of Zn, neutral", "series": ["Guests on sites of Zn at the I1 stacking fault on (0 0 0 1) in wurtzite ZnO"], "definition": "A segregation energy is that of the cell with the guest at a site, less that with it at the reference, 11.4 Å from the fault's middle. A negative one means that the fault binds the guest. The record is for this charge alone, which needn't be the stable one.", "method": "r²SCAN, with plane waves and PAW, in a fixed periodic cell of 216 sites, in which the faults lie 23 Å apart and the guest 11.2 Å from its images. The learned potential PET-MAD, which knows no charge, relaxed 24 starts, with the guest or its neighbours pushed off each site. r²SCAN relaxed every atom, from each ideal site, shaken and without symmetry. The plane waves faded out smoothly about a cutoff of 540 eV, with Gaussian smearing of 0.01 eV, and energies are taken to zero width. The k-mesh was 2×2×1, shifted off Γ. The DFT code's search for lower electronic states ran on each final structure, and included magnetic ones. HSE06 and PBEsol repeated the main sites as single points on r²SCAN's structures, at 510 and 510 eV. The structures were scaled by 0.999 for PBEsol, which brings the pure host to that functional's own volume. There is no spin–orbit coupling, and no vibration or temperature. Neighbours are listed out to 2.40 Å, or to 1.22 times the nearest one's distance if that is more.", "known_errors": "No segregation energy has been checked against a measurement. Wider or longer cells moved ten guests' energies by 0.003 eV (3%) on average, and at most by 0.019. A search with about three times the starts, and harder shakes, changed one of 32 cases drawn at random by over 0.01 eV: an interstitial H, by 0.08. None of those guests had a lone pair.", "segregation_energy_on_the_site_nearest_the_fault's_middle_eV": {"r2SCAN": -0.02, "HSE06": -0.025, "PBEsol": -0.016}, "agreement": "The methods agree on the sign. They span 0.009, or 44% of their mean size.", "sites": [{"height_ang": -0.99, "segregation_energy_eV": {"r2SCAN": -0.02, "HSE06": -0.025, "PBEsol": -0.016}, "r2SCAN": {"without_the_guest": {"stacking": "cubic", "neighbours_ang": "3 O at 1.971, 1 O at 1.983", "bader_charge_e": 1.29}, "neighbours_ang": "3 O at 2.161, 1 O at 2.181", "move_off_the_site_ang": 0.01, "bader_charge_e": 1.21, "gap_on_a_mesh_that_misses_the_band_edges_eV": 1.85}}, {"height_ang": 1.62, "segregation_energy_eV": {"r2SCAN": -0.002, "HSE06": -0.009, "PBEsol": -0.002}, "r2SCAN": {"without_the_guest": {"stacking": "hexagonal", "neighbours_ang": "3 O at 1.971, 1 O at 1.978", "bader_charge_e": 1.28}, "neighbours_ang": "3 O at 2.159, 1 O at 2.177", "move_off_the_site_ang": 0.01, "bader_charge_e": 1.21, "gap_on_a_mesh_that_misses_the_band_edges_eV": 1.85}}, {"height_ang": -3.6, "segregation_energy_eV": {"r2SCAN": 0.003}, "r2SCAN": {"without_the_guest": {"stacking": "hexagonal", "neighbours_ang": "3 O at 1.971, 1 O at 1.978", "bader_charge_e": 1.29}, "neighbours_ang": "3 O at 2.160, 1 O at 2.175", "move_off_the_site_ang": 0.02, "bader_charge_e": 1.22, "gap_on_a_mesh_that_misses_the_band_edges_eV": 1.85}}, {"height_ang": 4.23, "segregation_energy_eV": {"r2SCAN": 0.0}, "r2SCAN": {"without_the_guest": {"stacking": "hexagonal", "neighbours_ang": "3 O at 1.971, 1 O at 1.978", "bader_charge_e": 1.29}, "neighbours_ang": "3 O at 2.160, 1 O at 2.177", "move_off_the_site_ang": 0.01, "bader_charge_e": 1.22, "gap_on_a_mesh_that_misses_the_band_edges_eV": 1.86}}, {"height_ang": 9.44, "segregation_energy_eV": {"r2SCAN": 0.0}, "r2SCAN": {"without_the_guest": {"stacking": "hexagonal", "neighbours_ang": "3 O at 1.971, 1 O at 1.978", "bader_charge_e": 1.29}, "neighbours_ang": "3 O at 2.160, 1 O at 2.177", "move_off_the_site_ang": 0.01, "bader_charge_e": 1.22, "gap_on_a_mesh_that_misses_the_band_edges_eV": 1.88}}, {"height_ang": -11.42, "role": "the reference", "stands_at_eV": 0.0, "r2SCAN": {"without_the_guest": {"stacking": "hexagonal", "neighbours_ang": "3 O at 1.971, 1 O at 1.978", "bader_charge_e": 1.29}, "neighbours_ang": "3 O at 2.160, 1 O at 2.176", "move_off_the_site_ang": 0.01, "bader_charge_e": 1.22, "gap_on_a_mesh_that_misses_the_band_edges_eV": 1.88}}], "change_in_the_fault's_energy_for_each_percent_of_those_sites_mJ_per_m2": {"about": "It's an estimate for dilute guests spread at random, with no segregation. One part sums the energies on the 4 atomic planes of Zn nearest the fault, and is uncertain by about 0.4, from the reference alone. The other is from the clean fault's energies in the DFT code under biaxial strains of ±2%, as each per cent changes the lattice by +0.106%, taken as alike along all axes.", "r2SCAN": 0.4, "its_parts": {"from_the_sites": -0.3, "from_the_lattice": 0.7}}, "relaxation_volume_at_the_reference_from_the_cell's_pressure_r2SCAN_ang3": 7.5, "clean_fault_r2SCAN": {"energy_mJ_per_m2": 34.0, "expansion_along_the_normal_ang": 0.012, "volume_for_each_site_ang3": 11.82}, "perfect_crystal_r2SCAN": {"space_group": "P6_3mc (186)", "unstrained_cell_to_which_the_indices_refer": {"a_ang": 3.236, "b_ang": 3.236, "c_ang": 5.212, "alpha": 90.0, "beta": 90.0, "gamma": 120.0}, "bulk_modulus_at_fixed_shape_and_sites_GPa": 150, "unstrained_gap_eV": 1.26}, "structures_r2SCAN": {"about": "The atoms are those nearest the guest, in Å from it, with z along the fault's normal.", "cell_ang": [[9.707, -5.604, 0.0], [0.0, 11.208, 0.0], [-1.618, 0.934, 23.465]], "at_a_height_of_-0.99_ang": ["Cd 0.000 0.000 0.000", "O 1.775 -1.024 -0.687", "O -1.775 -1.024 -0.687", "O 0.000 2.049 -0.687", "O 0.000 0.000 2.181", "O 0.000 0.000 -3.201", "Zn 1.647 -0.951 -2.647", "Zn -1.648 -0.951 -2.647", "Zn 0.000 1.902 -2.647", "Zn 0.000 -1.900 2.664", "Zn 1.646 0.950 2.664", "Zn -1.646 0.950 2.664", "Zn 1.644 2.846 0.006", "Zn 3.287 0.001 0.006", "Zn -1.643 -2.847 0.006", "Zn 1.643 -2.847 0.006", "Zn -3.287 0.001 0.006", "Zn -1.644 2.846 0.006"], "at_the_reference": ["Cd 0.000 0.000 0.000", "O -1.774 -1.025 -0.685", "O 1.775 -1.024 -0.684", "O 0.001 2.049 -0.685", "O 0.001 0.000 2.176", "O 0.000 0.000 -3.197", "Zn 1.648 -0.951 -2.643", "Zn -1.647 -0.951 -2.644", "Zn 0.001 1.903 -2.643", "Zn -1.644 -0.950 2.662", "Zn 0.001 1.900 2.662", "Zn 1.646 -0.950 2.662", "Zn -1.645 -2.844 0.012", "Zn 1.647 -2.843 0.012", "Zn -3.286 -0.004 0.012", "Zn -1.639 2.848 0.012", "Zn 1.641 2.848 0.012", "Zn 3.287 -0.004 0.012"]}, "run_times": ["r²SCAN relaxation of the perfect crystal, in the DFT code (4 atoms): 13 s on 8 vCPUs (AMD EPYC).", "r²SCAN relaxation of a fault, with single points of it and of the perfect crystal, in the DFT code (18 atoms): 54 s on 16 vCPUs (AMD EPYC).", "a search of a guest's sites and forms on the learned potential PET-MAD (216 atoms): 70 s on 16 vCPUs (Intel Xeon).", "r²SCAN runs of the wide cell without a guest, in the DFT code, 2 runs (216 atoms): 17 to 176 s each on 16 vCPUs (AMD EPYC).", "r²SCAN relaxation and single point of a guest at one site, in the DFT code, 6 runs (216 atoms): 419 to 910 s each on 16 vCPUs (AMD EPYC, Intel Xeon).", "HSE06 single points on r²SCAN's structures, in the DFT code (216 atoms): 72 s on one H100.", "PBEsol search for the perfect crystal's volume, in the DFT code (4 atoms): 4 s on 8 vCPUs (AMD EPYC).", "PBEsol single points on r²SCAN's structures, in the DFT code, 3 runs (216 atoms): 256 to 342 s each on 16 vCPUs (Intel Xeon 6975P-C, Intel Xeon Platinum 8488C)."]}